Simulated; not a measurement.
{"reaction": "MoCp(CO)(NO) + CH4 → MoH(CH3)Cp(CO)(NO)", "what": "Oxidative addition in the gas: the metal inserts into the C–H bond of CH4.", "abbreviations": {"Cp": "cyclopentadienyl, C5H5"}, "about": "One reaction of two uncharged molecules in the gas. The first is a precursor for atomic layer or chemical vapour deposition, a fragment of one or the product of its earlier exchanges, and the other a co-reactant, etchant, by-product or radical that it may meet. Such reactions run where doses overlap, and are only analogues of those on a surface. The reaction was listed by rule, so the same pair may react faster in another way, and its molecules may never have been made. Each is taken as a monomer, though some, such as BH3 and many of Al's, dimerise. Formulas show which atoms are joined, and no multiple bonds.", "method": {"program": "PySCF 2.15.1, in Gaussian basis sets with density fitting. Elements beyond Kr have scalar-relativistic core potentials, and lighter ones no relativity.", "search": "The learned potential OrbMol-v2 searched each molecule's shapes, conformers and spins. It sought the path from random guesses with the bonds half made, and by drawing the free molecules together, and followed each saddle down on both sides. Isomers of one complex are taken to interconvert freely.", "structures": "The lowest few forms of each molecule and the lowest path's saddles were relaxed in ωB97X-D3(BJ), in def2-TZVP with def2-SVP on C and H. So were that path's intermediates, and the reactants' complex and the deepest one where the potential binds them by over 34 kJ/mol, in one whole spin. That functional also gave the harmonic vibrations (by finite differences), the dipoles, the Mayer bond orders and the Hirshfeld charges, whose free atoms are spherical, spin-restricted Hartree–Fock ones. A structure that is marked as repeated is ωB97X-V's instead, as are its vibrations.", "energies": "Single points on those structures in def2-TZVPD, with no counterpoise correction. ωB97M-V is the main method, and each molecule has the spin that is lowest in it. Open shells are unrestricted, and so is a singlet saddle, pair's complex or molecule with a partly filled d shell, where ωB97X-D3(BJ) finds that lower. Those states were tested for stability only in that functional, from which the others start. The d⁰ molecules of Cr, Ru and Os were tested too, unless a doubt says otherwise, but are taken as open shells only where all four functionals prefer that by 8 kJ/mol or more, since exact exchange favours it. Other singlet molecules are restricted and untested. r²SCAN has no exact exchange, and usually puts barriers too low. Spin–orbit coupling is left out, but for the levels of free O, OH and halogen atoms, which are from separate first-order PBE0 runs in our DFT code.", "thermal_terms": "Ideal gases at 1 bar, of rigid rotors with unscaled harmonic vibrations, each in one conformer. The entropy of modes under about 100 cm⁻¹ is damped by Grimme's formula. All the methods share these terms.", "rates": "Transition-state theory from the free reactants over each saddle, with Eckart's tunnelling. That is in series with their meeting, as hard spheres 5 Å across, and with the products' parting, by detailed balance with such a meeting (or for a single product, with its falling apart at kT/h). They're forward rates, in the limit of high pressure, with any complex in a steady state. An error of 10 kJ/mol changes one eightfold at 300 °C. The shared entropies' error can be tenfold too, and isn't in the spread."}, "known_errors": ["Against measurements on small molecules, ωB97M-V missed three of our five marks. Its reaction enthalpies are off by 7 kJ/mol on average (8%) in 27 cases with no transition metal, which passed, and by 20 (24%) in 14 with one, which missed. Its 16 rates of abstraction are off threefold on average, which passed. Its 12 other rates are off twentyfold, and their changes between like cases by 106%, which missed. The worst are its only two of transition metals: Ti(NMe2)4 with NH3 is ten million times too slow, for no known reason, and Fe(CO)4 with H2, which changes spin, 20,000 times too fast. Its 20 activation energies are off by 7 kJ/mol (42%), which missed. In that order CCSD(T), which lacks that Ti case, is off by 6%, 16%, elevenfold, eightfold and 21%. Four more cases have no calculated rate. Nearly all the rates are of silanes and germanes, and none is of Mo, W, Ru, Rh or Ir, nor of an exchange between centres, a silylation, an addition to an oxo or a transfer of O.", "In 47 random cases with a rate, most of them small, a separate search from other random starts gave one over ten times higher in 1 (2%), by 300,000 times, and over ten times lower in 2.", "DFT refines only the potential's lowest saddle for a stage, unless that fails. "], "molecules": {"MoCp(CO)(NO)": {"repeated": "So it was repeated in ωB97X-V, which gave any structure and vibrations here. ", "spin": "singlet", "other_spins_over_it_kJ_mol": {"triplet": {"ωB97M-V": 16.7, "PW6B95-D3(BJ)": 25.8, "PBE0-D3(BJ)": 17.0, "r²SCAN-D4": 19.1}}, "charges_e": ["Mo +0.43"], "dipole_D": 4.11, "symmetry_number": 1}, "CH4": {"spin": "singlet", "reacting_bonds": ["C–H 1.10 Å, order 1.00"], "dipole_D": 0.0, "symmetry_number": 12}, "MoH(CH3)Cp(CO)(NO)": {"spin": "singlet", "reacting_bonds": ["Mo–C 2.22 Å, order 1.04", "Mo–H 1.69 Å, order 0.76"], "charges_e": ["Mo +0.43"], "dipole_D": 3.48, "symmetry_number": 1}}, "the_parted_bond_in_the_product": "C–H 3.62 Å, order 0.00", "reaction_enthalpy_at_298_K_kJ_mol": {"ωB97M-V": -35.0, "PW6B95-D3(BJ)": -25.0, "PBE0-D3(BJ)": -35.8, "r²SCAN-D4": -41.6, "range": "16.6 kJ/mol, 48% of their mean size", "signs": "agree"}, "of_which_zero_point_kJ_mol": 3.1, "reaction_entropy_at_298_K_J_mol_K": -149.7, "ωB97M-V_reaction_free_energy_at_1_bar_kJ_mol": {"100 °C": 20.9, "200 °C": 35.7, "300 °C": 50.2, "400 °C": 64.5}, "paths": [{"whole_spin": "singlet", "tries": 192, "path": "The lowest found. A lower one may exist.", "stages": [{"no_barrier": "On the potential the free reactants can fall together into an intermediate with both the old and the new bonds with no barrier. ωB97X-D3(BJ) single points at 20 places on that approach, from +10 to -56 kJ/mol over those molecules in their lowest spins, show none over 4 kJ/mol, though one between two of them wouldn't show, and that functional and basis tend to bind more than ωB97M-V does."}, {"saddle_between": "an intermediate with both the old and the new bonds and the product, by descents on the potential, whose saddle is like this one", "imaginary_mode_cm-1": "810i", "enthalpy_over_the_free_reactants_at_298_K_kJ_mol": {"ωB97M-V": -2.9, "PW6B95-D3(BJ)": 1.6, "PBE0-D3(BJ)": -13.5, "r²SCAN-D4": -17.4, "range": "19.0 kJ/mol, 215% of their mean size", "signs": "too near zero to tell"}, "of_which_zero_point_kJ_mol": -1.0, "entropy_at_298_K_J_mol_K": -146.3, "parting": ["C–H 1.58 Å, order 0.28"], "forming": ["Mo–C 2.27 Å, order 0.77", "Mo–H 1.69 Å, order 0.58"], "other_bonds_between_the_two": ["C–H 1.97 Å, order 0.13"], "charge_on_the_first_reactants_atoms_e": 0.08, "structure_Å": "Mo 0.00 0.00 0.00; C 2.24 0.74 0.15; H 2.97 0.16 0.71; C 1.42 1.78 0.67; H 1.42 2.16 1.69; C 0.61 2.27 -0.40; H -0.12 3.07 -0.33; C 0.92 1.53 -1.57; H 0.49 1.67 -2.56; C 1.93 0.58 -1.23; H 2.40 -0.14 -1.90; C -0.30 -1.59 -1.13; O -0.46 -2.50 -1.80; N -0.12 -1.01 1.45; O -0.12 -1.65 2.43; C -2.01 0.97 0.42; H -1.72 1.57 1.29; H -2.85 0.33 0.72; H -1.58 -0.19 -0.57; H -2.36 1.65 -0.37"}], "lowest_complexes_found": [{"what": "an intermediate with both the old and the new bonds", "enthalpy_over_the_free_reactants_at_298_K_kJ_mol": {"ωB97M-V": -46.0, "PW6B95-D3(BJ)": -43.3, "PBE0-D3(BJ)": -48.9, "r²SCAN-D4": -48.8, "range": "5.6 kJ/mol, 12% of their mean size", "signs": "agree"}, "entropy_at_298_K_J_mol_K": -124.1, "parting": ["C–H 1.13 Å, order 0.84"], "forming": ["Mo–C 2.64 Å, order 0.24", "Mo–H 2.00 Å, order 0.16"], "charge_on_the_first_reactants_atoms_e": -0.08}]}], "rates": {"°C": [100, 200, 300, 400], "log10_rate_constant_cm3_per_molecule_and_s": {"ωB97M-V": [-13.7, -13.5, -13.4, -13.3], "PW6B95-D3(BJ)": [-14.1, -13.9, -13.8, -13.6], "PBE0-D3(BJ)": [-12.2, -12.4, -12.5, -12.5], "r²SCAN-D4": [-11.6, -11.9, -12.1, -12.2], "range": [2.5, 2.0, 1.7, 1.4]}, "ωB97M-V_log10_chance_per_collision": [-4.4, -4.4, -4.3, -4.2], "ωB97M-V_limited_at_300_°C_by": "a saddle", "ωB97M-V_tunnelling_factor_at_the_highest_saddle": [1.0, 0.98, 0.97, 0.97]}, "doubts": ["A single product has to lose its energy in collisions, so at a reactor's low pressure the rate can be far lower, or the product may fall apart in another way.", "Some of these results are doubtful; see the notes after them."], "notes_on_the_results": {"doubts": ["The product's values are for its lowest isomer, whose new ligands are 135° apart. The path may end in a higher isomer that has them side by side, and no way between the two was sought."]}, "run_times": ["search over shapes, conformers and spins, with the learned potential OrbMol-v2, 3 runs (5 to 20 atoms): 9 to 175 s each on 4 vCPUs (AMD EPYC, Intel Xeon).", "ωB97X-D3(BJ) relaxations and vibrations, and single points in four functionals, in PySCF, 2 runs (15 to 20 atoms): 4,776 to 5,274 s each on 8 vCPUs (AMD EPYC).", "ωB97X-D3(BJ) relaxations and vibrations, and single points in four functionals, in PySCF (5 atoms): 15 s on 4 vCPUs (AMD EPYC).", "search for a reaction's path, with the learned potential OrbMol-v2, 2 runs (20 atoms): 607 to 1,355 s each on 16 vCPUs (AMD EPYC).", "ωB97X-D3(BJ) single points along a path, in PySCF (20 atoms): 1,041 s on 8 vCPUs (Intel Xeon).", "ωB97X-D3(BJ) saddle search and vibrations, and single points in four functionals, in PySCF (20 atoms): 1,736 s on 8 vCPUs (AMD EPYC).", "ωB97X-D3(BJ) relaxation of a complex, its vibrations, and single points in four functionals, in PySCF (20 atoms): 2,566 s on 8 vCPUs (AMD EPYC).", "ωB97X-V relaxations and vibrations, and single points in four functionals, in PySCF (15 atoms): 2,384 s on 32 vCPUs (AMD EPYC)."]}